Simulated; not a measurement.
{"material": "P3₁21 GeO₂(10-11) on Fddd Sc₂Te₃(001)", "family": "junctions of semiconductors and insulators", "design": {"substrate": "Sc2Te3", "film": "GeO2 P3_121", "fit": 1}, "method": "One abrupt interface between two stoichiometric slabs in vacuum, at 0 K, with the film strained to the substrate. Indices are on the axes of each space group's standard setting. Each crystal was relaxed beforehand in r²SCAN+rVV10 in VASP. The learned potential PET-MAD ranked its faces and endings, and with D3 chose the arrangement, and but for magnetic metals and some other magnets set the film's thinning and inner displacements and each slab's far face, which DFT holds as they are. r²SCAN+rVV10 in our DFT code (PAW, 480 eV, dipole correction) relaxed up to 6 Å on each side of the interface, and the same atoms of each slab alone, for up to three pairs of endings. The values are those of the pair with the highest work of separation less the cost of its two cuts, which is the potential's less what the bare slabs gain in DFT. That pair's bare film is then compared, by its shape, with a table, made once beforehand, of the substrates that this library's calculations relaxed for the same cut of its face. Here the most like of them lies clearly above the lowest in a cell that tiles this one, of those with no more paired anions. So the film is also started from that lowest slab, strained to fit, and relaxed and run in the same way as the search's. It ends 0.43 J/m² lower, so the work of separation, the film's bare levels and the dipole are that film's. The field that carries the film's band edges to the interface in the joined cell is still fitted with the search's own film. Band edges are those of the unstrained bulk crystals in HSE06, plus any spin–orbit shift, lined up by the atoms' potentials in each slab's middle, and followed to the interface along any field there. The spin–orbit shifts of Sc₂Te₃ are HSE06's own, on that build. They're how far the whole zone's edges move, against the mean potential, when the coupling is turned on. The spin–orbit shifts of GeO₂ are from r²SCAN in VASP.", "check_against_measurements": {"summary": "The valence offsets were compared with published measurements on 103 pairs, whatever face was measured, and the conduction offsets on 40, many of them derived from measured gaps. They were 0.91 and 0.93 eV off (root mean square). Half of the valence offsets were within 0.38 eV, but 19 missed by over 1 eV, and the worst by 3.9 eV. Sorted afterwards, those with a face that is said to be made neutral by a partly filled plane, or with a warning of a field, did no better than predicting no change, and those with a gap of over 6 eV were about 1.2 eV off. The work and the dipole are unchecked. About a fifth of the library was added after this comparison: most of its magnets, ordered alloys and semimetals, every crystal of over 24 atoms, and those with Pr, Nd or a noble gas.", "properties": {"valence offset": {"bar": "missed, with a mean error in a change of 0.92 eV, against a bar of 0.35 and 1.76 for predicting no change", "least_change_taken_as_resolved": "0.95 eV"}, "conduction offset": {"bar": "missed, with a mean error in a change of 0.70 eV, against a bar of 0.35 and 1.42 for predicting no change", "least_change_taken_as_resolved": "0.95 eV"}}}, "warnings": ["Nothing tests how far the two crystals would react in time, or whether this interface could be grown. Other faces, endings or oxygen contents can give very different values."], "caution": "Some of these results are doubtful; see the notes after them.", "substrate": {"formula": "Sc2Te3", "space_group": "Fddd", "lattice_lengths_A": [8.261, 11.688, 24.725], "face": "(001)", "cells_in_the_ending": 1, "outer_planes_before_relaxing": "ScTe₂, Sc₂Te₂ at 2.1 Å", "on_the_relaxed_bare_face": "each element's outermost atom lies at a depth of 0.0 Å for Te and 0.5 Å for Sc", "hse06_gap_eV": 0.27, "r2scan_rvv10_gap_without_spin_orbit_coupling_eV": 0.25, "spin_orbit_coupling_included": true, "bare_ionisation_energy_eV": 4.68, "bare_electron_affinity_eV": 4.42}, "film": {"formula": "GeO2", "space_group": "P3_121", "lattice_lengths_A": [4.927, 4.927, 5.651], "face": "(10-11)", "cells_in_the_ending": 1, "outer_planes_before_relaxing": "O, GeO at 0.9 Å, GeO₂ at 1.3 Å, GeO at 1.8 Å", "on_the_relaxed_bare_face": "each element's outermost atom lies at a depth of 0.0 Å for O and 1.1 Å for Ge", "note": "The lattice lengths are the unstrained crystal's, and the bare levels the strained film's.", "hse06_gap_eV": 5.43, "r2scan_rvv10_gap_without_spin_orbit_coupling_eV": 4.14, "spin_orbit_coupling_included": true, "bare_ionisation_energy_eV": 9.6, "bare_electron_affinity_eV": 4.17}, "fit": "3 cells of GeO₂(10-11) on 2 of Sc₂Te₃(001), with [2-1-1-3] along [110], in 96.6 Å² and 242 atoms; the film is strained by −3.2% and −4.7% in the plane and +2.2% along its normal", "values": {"valence_offset_eV": -4.58, "conduction_offset_eV": 0.59, "work_of_separation_J_per_m2": 0.86, "shortest_distance_across_A": 1.89, "interface_dipole_eV": 0.34, "alignment": "straddling (type I), with the lower conduction edge in Sc₂Te₃ and the higher valence edge in Sc₂Te₃"}, "standard_errors": {"valence_offset_eV": 0.07, "conduction_offset_eV": 0.07, "interface_dipole_eV": 0.07}, "definitions": {"valence_offset_eV": "The film's valence edge less the substrate's.", "conduction_offset_eV": "The film's conduction edge less the substrate's.", "work_of_separation_J_per_m2": "The energy to part the interface into two relaxed slabs, with the film still strained.", "shortest_distance_across_A": "The shortest distance between an atom of the substrate and one of the film.", "interface_dipole_eV": "How far joining raises the film's levels against the substrate's, from where a common vacuum level puts them.", "standard_errors": "Rough allowances for tied endings, a field in a slab, charge in r²SCAN's bands or a semimetal's gap on the k-mesh. They aren't statistical, and leave out the method's own error."}, "search": ["the learned potential PET-MAD, with D3's dispersion, relaxed 32 placings, and has a work of separation of 1.28 J/m² for this one, against its own bare slabs", "Sc₂Te₃ ends, before relaxing and in one cell of its face, in ScTe₂, Sc₂Te₂ at 2.1 Å", "GeO₂ ends, before relaxing and in one cell of its face, in O, GeO at 0.9 Å, GeO₂ at 1.3 Å, GeO at 1.8 Å", "GeO₂ is chiral, and the search may have laid it in either hand"], "other_endings": [], "bonding": "shortest distance across 1.89 Å (O–Sc, the film's atom first); contacts within 1.17 times their covalent radii and 0.7 Å of both atoms' shortest: O–Sc 6.2 per nm² at 1.89–2.31 Å, O–Te 1.0 per nm² at 2.09 Å, Ge–Te 2.1 per nm² at 2.54–2.61 Å", "structure": {"cell_A": [[7.156, 0.0, 0.0], [-2.379, 13.492, 0.0], [0.0, 0.0, 57.6]], "symbols": "Te Te Sc Sc Te Te Sc Sc Te Te Te Te Sc Sc Te Te Sc Sc Te Te Te Te Sc Sc Te Te Sc Sc Te Te Te Te Sc Sc Te Te Sc Sc Te Te Te Te Sc Sc Te Te Sc Sc Te Te Te Te Sc Sc Te Te Sc Sc Te Te Te Te Sc Sc Te Te Sc Sc Te Te Te Te Sc Sc Te Te Sc Sc Te Te O O Ge O Ge O Ge O O O O Ge O Ge O Ge O O O O Ge O Ge O Ge O O O O Ge O Ge O Ge O O O O Ge O Ge O Ge O O O O Ge O Ge O Ge O O O O Ge O Ge O Ge O O O O Ge O Ge O Ge O O O O Ge O Ge O Ge O O O O Ge O Ge O Ge O O O O Ge O Ge O Ge O O O O Ge O Ge O Ge O O O O Ge O Ge O Ge O O O O Ge O Ge O Ge O O O O Ge O Ge O Ge O O O O Ge O Ge O Ge O O O O Ge O Ge O Ge O O O O Ge O Ge O Ge O O", "substrate_atoms": 80, "positions_from_the_learned_potential_A": [[-0.14, 4.97, 6.75], [2.53, 1.78, 6.76], [4.77, 3.38, 7.3], [3.58, 0.0, 8.8], [6.02, 1.58, 9.01], [3.52, 5.17, 9.01], [1.19, 3.37, 8.8], [4.77, 3.38, 10.99], [2.4, 1.71, 10.92], [-0.0, 5.04, 10.93], [3.58, 5.06, 13.0], [5.96, 1.69, 13.0], [1.19, 3.37, 13.03], [4.77, 3.37, 15.05], [-0.02, 5.08, 15.06], [2.4, 1.66, 15.06], [2.39, 6.75, 15.07], [1.19, 3.37, 17.09], [5.96, 1.69, 17.12], [3.58, 5.06, 17.12], [2.39, 1.69, 19.18], [0.0, 5.06, 19.18], [0.0, -0.0, 19.21], [1.19, 3.37, 21.23], [3.6, 5.03, 21.24], [5.95, 1.71, 21.24], [-1.19, 6.75, 21.25], [2.39, 6.75, 23.27], [0.0, 5.06, 23.3], [2.39, 1.69, 23.3], [5.96, 1.78, 25.22], [3.56, 5.11, 25.37], [5.95, 6.72, 25.53], [0.12, 0.12, 27.17], [2.31, 1.85, 27.21], [-0.13, 5.09, 27.72], [4.7, 3.34, 27.31], [1.81, 12.66, 30.44], [3.53, 4.8, 29.51], [5.7, 1.34, 29.22], [2.25, 11.72, 6.75], [4.92, 8.52, 6.76], [0.01, 10.12, 7.3], [5.97, 6.75, 8.8], [1.26, 8.33, 9.01], [-1.25, 11.91, 9.01], [3.58, 10.12, 8.8], [0.01, 10.12, 10.99], [4.79, 8.45, 10.92], [2.38, 11.79, 10.93], [-1.19, 11.8, 13.0], [1.2, 8.43, 13.0], [3.58, 10.12, 13.03], [0.0, 10.12, 15.05], [2.37, 11.83, 15.06], [4.79, 8.41, 15.06], [-2.38, 13.49, 15.07], [3.58, 10.12, 17.09], [1.2, 8.43, 17.12], [-1.19, 11.81, 17.12], [4.77, 8.43, 19.18], [2.39, 11.8, 19.18], [2.39, 6.75, 19.21], [3.58, 10.12, 21.23], [-1.17, 11.78, 21.24], [1.18, 8.46, 21.24], [1.2, 13.49, 21.25], [4.78, 13.49, 23.27], [2.39, 11.81, 23.3], [4.78, 8.43, 23.3], [1.17, 8.39, 25.31], [-1.13, 11.79, 25.29], [3.6, 0.06, 25.39], [2.25, 6.74, 27.44], [4.82, 8.27, 27.72], [2.44, 12.04, 27.52], [-0.11, 9.97, 27.31], [-0.63, 7.01, 30.31], [-0.92, 12.1, 29.32], [1.44, 8.77, 29.19], [6.51, 0.52, 50.85], [-1.8, 11.02, 50.47], [5.66, 2.08, 50.04], [0.65, 12.63, 50.32], [4.47, 12.51, 49.92], [0.63, 10.12, 49.12], [-1.03, 9.73, 49.48], [-0.16, 2.79, 49.25], [-1.97, 12.97, 48.4], [-1.54, 10.02, 47.81], [1.1, 12.13, 46.93], [4.47, 12.76, 46.81], [5.63, 0.46, 46.42], [2.6, 0.04, 46.38], [3.75, 11.26, 46.34], [6.02, 2.08, 45.94], [-1.32, 12.98, 45.78], [-0.66, 9.83, 44.98], [5.73, 2.5, 44.27], [6.54, 0.03, 43.45], [-1.19, 9.68, 43.32], [4.74, 10.87, 42.95], [5.72, 1.45, 42.88], [-0.32, 12.67, 42.84], [-2.01, 12.49, 42.46], [0.2, 9.91, 42.3], [6.42, 2.26, 41.5], [4.86, 12.93, 40.79], [-1.48, 10.45, 39.97], [5.89, 2.12, 39.84], [0.69, 12.3, 39.47], [4.86, 11.88, 39.4], [5.17, 0.61, 39.36], [-0.5, 9.42, 38.98], [0.12, 2.35, 38.82], [-1.6, 12.69, 38.02], [-0.78, 9.86, 37.31], [5.57, 2.82, 36.42], [-2.16, 12.5, 36.37], [6.18, 0.19, 35.82], [0.74, 13.33, 35.91], [4.28, 10.98, 35.96], [6.59, 1.83, 35.45], [-0.77, 12.7, 35.33], [-0.15, 9.43, 34.5], [6.38, 2.31, 33.77], [0.24, 0.03, 32.64], [-0.68, 9.45, 32.85], [-1.81, 10.8, 32.71], [6.39, 1.41, 32.29], [0.38, 12.66, 32.16], [-1.36, 12.21, 31.8], [4.82, 0.59, 32.02], [6.69, 2.28, 30.81], [0.95, 5.01, 50.85], [2.17, 2.03, 50.47], [0.09, 6.57, 50.04], [4.63, 3.63, 50.32], [1.29, 3.51, 49.92], [4.6, 1.12, 49.12], [2.94, 0.73, 49.48], [1.43, 7.28, 49.25], [2.0, 3.98, 48.4], [2.43, 1.02, 47.81], [5.07, 3.13, 46.93], [1.28, 3.77, 46.81], [0.06, 4.96, 46.42], [4.19, 4.54, 46.38], [0.56, 2.26, 46.34], [0.46, 6.58, 45.94], [2.65, 3.98, 45.78], [3.32, 0.83, 44.98], [0.17, 7.0, 44.27], [0.98, 4.52, 43.45], [2.78, 0.69, 43.32], [1.56, 1.88, 42.95], [0.16, 5.95, 42.88], [3.65, 3.68, 42.84], [1.96, 3.49, 42.46], [4.17, 0.92, 42.3], [0.86, 6.76, 41.5], [1.68, 3.93, 40.79], [2.49, 1.46, 39.97], [0.32, 6.62, 39.84], [4.66, 3.31, 39.47], [1.67, 2.88, 39.4], [-0.4, 5.11, 39.36], [3.47, 0.43, 38.98], [1.71, 6.84, 38.82], [2.37, 3.7, 38.02], [3.19, 0.87, 37.31], [-0.05, 7.34, 36.54], [1.83, 3.51, 36.38], [0.58, 4.66, 35.98], [4.76, 4.29, 35.95], [1.13, 1.99, 35.88], [0.96, 6.31, 35.59], [3.19, 3.8, 35.35], [3.63, 0.85, 34.54], [0.69, 6.68, 33.91], [1.45, 4.12, 32.66], [3.26, 0.73, 32.87], [2.33, 1.78, 31.81], [0.72, 5.68, 32.5], [4.21, 3.5, 32.57], [2.72, 3.5, 31.61], [6.19, 5.4, 31.9], [1.13, 6.57, 31.09], [2.54, 9.51, 50.85], [3.77, 6.53, 50.47], [1.68, 11.07, 50.04], [-0.94, 8.13, 50.32], [2.88, 8.01, 49.92], [-0.96, 5.62, 49.12], [4.53, 5.23, 49.48], [3.02, 11.78, 49.25], [3.59, 8.48, 48.4], [4.02, 5.52, 47.81], [-0.5, 7.63, 46.93], [2.88, 8.26, 46.81], [1.66, 9.46, 46.42], [-1.37, 9.04, 46.38], [2.15, 6.76, 46.34], [2.05, 11.08, 45.94], [4.25, 8.48, 45.78], [4.91, 5.33, 44.98], [1.76, 11.49, 44.27], [2.57, 9.02, 43.45], [4.37, 5.18, 43.32], [3.15, 6.37, 42.95], [1.75, 10.45, 42.88], [5.24, 8.18, 42.84], [3.55, 7.99, 42.46], [5.76, 5.41, 42.3], [2.45, 11.26, 41.5], [3.27, 8.43, 40.79], [4.08, 5.95, 39.97], [1.91, 11.11, 39.84], [-0.9, 7.81, 39.47], [3.27, 7.38, 39.4], [1.19, 9.61, 39.36], [5.06, 4.93, 38.98], [3.3, 11.34, 38.82], [3.96, 8.19, 38.02], [4.79, 5.36, 37.31], [1.64, 11.95, 36.46], [3.37, 8.03, 36.39], [2.15, 9.22, 35.98], [-0.86, 8.76, 35.95], [2.65, 6.5, 35.98], [2.59, 10.84, 35.53], [4.74, 8.24, 35.35], [5.48, 5.13, 34.59], [2.33, 11.32, 33.88], [3.19, 8.84, 32.77], [4.82, 5.1, 32.99], [3.58, 6.26, 32.69], [2.37, 10.32, 32.44], [-1.32, 8.12, 31.91], [3.74, 7.68, 31.5], [0.72, 9.97, 31.93], [2.95, 11.31, 31.11]], "relaxed_positions_A": [[-0.14, 4.97, 6.75], [2.53, 1.78, 6.76], [4.77, 3.38, 7.3], [3.58, 0.0, 8.8], [6.02, 1.58, 9.01], [3.52, 5.17, 9.01], [1.19, 3.37, 8.8], [4.77, 3.38, 10.99], [2.4, 1.71, 10.92], [-0.0, 5.04, 10.93], [3.58, 5.06, 13.0], [5.96, 1.69, 13.0], [1.19, 3.37, 13.03], [4.77, 3.37, 15.05], [-0.02, 5.08, 15.06], [2.4, 1.66, 15.06], [2.39, 6.75, 15.07], [1.19, 3.37, 17.09], [5.96, 1.69, 17.12], [3.58, 5.06, 17.12], [2.39, 1.69, 19.18], [0.0, 5.06, 19.18], [0.0, 0.0, 19.21], [1.19, 3.37, 21.23], [3.6, 5.03, 21.24], [5.95, 1.71, 21.24], [-1.19, 6.75, 21.25], [2.39, 6.75, 23.27], [0.0, 5.06, 23.3], [2.39, 1.69, 23.3], [5.96, 1.8, 25.23], [3.54, 5.11, 25.38], [5.94, 6.71, 25.49], [0.14, 0.12, 27.15], [2.33, 1.84, 27.24], [-0.15, 5.09, 27.75], [4.7, 3.34, 27.29], [1.83, 12.67, 30.46], [3.57, 4.82, 29.52], [5.7, 1.34, 29.23], [2.25, 11.72, 6.75], [4.92, 8.52, 6.76], [0.01, 10.12, 7.3], [5.97, 6.75, 8.8], [1.26, 8.33, 9.01], [-1.25, 11.91, 9.01], [3.58, 10.12, 8.8], [0.01, 10.12, 10.99], [4.79, 8.45, 10.92], [2.38, 11.79, 10.93], [-1.19, 11.8, 13.0], [1.2, 8.43, 13.0], [3.58, 10.12, 13.03], [0.0, 10.12, 15.05], [2.37, 11.83, 15.06], [4.79, 8.41, 15.06], [-2.38, 13.49, 15.07], [3.58, 10.12, 17.09], [1.2, 8.43, 17.12], [-1.19, 11.81, 17.12], [4.77, 8.43, 19.18], [2.39, 11.8, 19.18], [2.39, 6.75, 19.21], [3.58, 10.12, 21.23], [-1.17, 11.78, 21.24], [1.18, 8.46, 21.24], [1.2, 13.49, 21.25], [4.78, 13.49, 23.27], [2.39, 11.81, 23.3], [4.78, 8.43, 23.3], [1.16, 8.39, 25.33], [-1.12, 11.78, 25.3], [3.61, 0.05, 25.4], [2.24, 6.73, 27.46], [4.81, 8.26, 27.7], [2.47, 12.05, 27.56], [-0.16, 9.94, 27.31], [-0.62, 7.02, 30.29], [-0.87, 12.12, 29.31], [1.42, 8.77, 29.17], [6.52, 0.5, 50.84], [-1.8, 11.0, 50.46], [5.66, 2.06, 50.03], [0.66, 12.61, 50.31], [4.47, 12.49, 49.91], [0.63, 10.1, 49.11], [-1.03, 9.71, 49.47], [-0.16, 2.76, 49.25], [-1.97, 12.95, 48.39], [-1.54, 10.0, 47.81], [1.1, 12.11, 46.92], [4.47, 12.74, 46.81], [5.63, 0.44, 46.42], [2.6, 0.02, 46.38], [3.75, 11.24, 46.33], [6.03, 2.06, 45.93], [-1.32, 12.95, 45.78], [-0.65, 9.81, 44.98], [5.73, 2.48, 44.26], [6.55, 0.0, 43.45], [-1.19, 9.66, 43.31], [4.74, 10.85, 42.95], [5.73, 1.43, 42.87], [-0.32, 12.65, 42.83], [-2.01, 12.47, 42.45], [0.2, 9.89, 42.3], [6.42, 2.24, 41.49], [4.87, 12.91, 40.78], [-1.48, 10.43, 39.96], [5.89, 2.1, 39.83], [0.69, 12.28, 39.47], [4.86, 11.86, 39.39], [5.17, 0.59, 39.35], [-0.5, 9.4, 38.97], [0.12, 2.33, 38.81], [-1.6, 12.67, 38.01], [-0.78, 9.84, 37.3], [5.57, 2.81, 36.43], [-2.15, 12.48, 36.36], [6.18, 0.17, 35.84], [0.75, 13.31, 35.9], [4.28, 10.95, 35.98], [6.59, 1.81, 35.45], [-0.77, 12.68, 35.33], [-0.13, 9.44, 34.51], [6.38, 2.31, 33.78], [0.23, 0.02, 32.66], [-0.65, 9.46, 32.84], [-1.79, 10.81, 32.74], [6.39, 1.41, 32.29], [0.37, 12.66, 32.17], [-1.38, 12.21, 31.8], [4.81, 0.6, 32.03], [6.68, 2.27, 30.82], [0.95, 4.99, 50.84], [2.18, 2.01, 50.46], [0.1, 6.55, 50.03], [4.63, 3.61, 50.31], [1.29, 3.49, 49.91], [4.61, 1.1, 49.11], [2.94, 0.71, 49.47], [1.43, 7.26, 49.25], [2.0, 3.96, 48.39], [2.43, 1.0, 47.81], [5.07, 3.11, 46.92], [1.29, 3.75, 46.81], [0.07, 4.94, 46.42], [4.19, 4.52, 46.38], [0.56, 2.24, 46.33], [0.46, 6.56, 45.93], [2.66, 3.96, 45.78], [3.32, 0.81, 44.98], [0.17, 6.98, 44.26], [0.98, 4.5, 43.45], [2.78, 0.67, 43.31], [1.56, 1.86, 42.95], [0.16, 5.93, 42.87], [3.65, 3.66, 42.83], [1.96, 3.47, 42.45], [4.17, 0.89, 42.3], [0.86, 6.74, 41.49], [1.68, 3.91, 40.78], [2.5, 1.44, 39.96], [0.33, 6.6, 39.83], [4.66, 3.29, 39.47], [1.68, 2.86, 39.39], [-0.4, 5.09, 39.35], [3.47, 0.41, 38.97], [1.71, 6.82, 38.81], [2.37, 3.68, 38.01], [3.2, 0.85, 37.3], [-0.04, 7.32, 36.55], [1.83, 3.48, 36.37], [0.58, 4.64, 36.01], [4.77, 4.27, 35.93], [1.12, 1.96, 35.89], [0.96, 6.29, 35.59], [3.2, 3.77, 35.35], [3.63, 0.84, 34.55], [0.68, 6.68, 33.91], [1.45, 4.14, 32.68], [3.25, 0.72, 32.87], [2.31, 1.78, 31.85], [0.72, 5.69, 32.49], [4.2, 3.5, 32.56], [2.7, 3.5, 31.6], [6.19, 5.41, 31.91], [1.13, 6.59, 31.09], [2.55, 9.49, 50.84], [3.77, 6.51, 50.46], [1.69, 11.05, 50.03], [-0.94, 8.11, 50.31], [2.88, 7.99, 49.91], [-0.96, 5.6, 49.11], [4.54, 5.21, 49.47], [3.03, 11.76, 49.25], [3.6, 8.46, 48.39], [4.02, 5.5, 47.81], [-0.49, 7.61, 46.92], [2.88, 8.24, 46.81], [1.66, 9.44, 46.42], [-1.37, 9.02, 46.38], [2.16, 6.74, 46.33], [2.06, 11.06, 45.93], [4.25, 8.46, 45.78], [4.91, 5.31, 44.98], [1.76, 11.47, 44.26], [2.57, 9.0, 43.45], [4.38, 5.16, 43.31], [3.15, 6.35, 42.95], [1.76, 10.43, 42.87], [5.25, 8.16, 42.83], [3.55, 7.97, 42.45], [5.76, 5.39, 42.3], [2.45, 11.24, 41.49], [3.27, 8.41, 40.78], [4.09, 5.93, 39.96], [1.92, 11.09, 39.83], [-0.9, 7.79, 39.47], [3.27, 7.36, 39.39], [1.2, 9.59, 39.35], [5.07, 4.91, 38.97], [3.3, 11.32, 38.81], [3.97, 8.17, 38.01], [4.79, 5.34, 37.3], [1.63, 11.92, 36.49], [3.38, 8.0, 36.37], [2.15, 9.2, 36.01], [-0.85, 8.74, 35.94], [2.65, 6.48, 35.98], [2.58, 10.82, 35.55], [4.76, 8.21, 35.35], [5.49, 5.12, 34.59], [2.32, 11.33, 33.91], [3.2, 8.86, 32.83], [4.81, 5.1, 32.98], [3.58, 6.27, 32.75], [2.4, 10.34, 32.46], [-1.31, 8.14, 31.92], [3.75, 7.69, 31.55], [0.75, 9.99, 31.95], [2.99, 11.35, 31.17]], "largest_force_eV_per_A": 0.019}, "notes_on_the_results": {"warnings": ["Spin–orbit coupling may close or invert Sc₂Te₃'s gap, so its edges may be out by a few tenths of an eV.", "The slab of GeO₂ carries a field, by which its levels are put 0.45 eV lower at the interface than in its middle. The values are less sure for that.", "The joined cell has rearranged, moving an atom of Sc in Sc₂Te₃ by 1.4 Å, and another search could end elsewhere.", "Alone, the slab of GeO₂ has rearranged, moving an atom of O by 2.1 Å. Its bare levels are that slab's, and the work is measured against it.", "The joined cell is the search's own, and wasn't started again from the lower bare film, so it may not be the lowest. A lower one would have a higher work, and could have another line-up and dipole.", "The comparison with measurements had each search's own bare slabs and joined cell, so it doesn't test a work that is found this way.", "The comparison with measurements had no search of the whole zone, and took every spin–orbit shift from r²SCAN, so it doesn't test how the edges of Sc₂Te₃ are found here."]}, "run_times": ["structure search with the learned potential PET-MAD and D3 (242 atoms): 620 s on 16 vCPUs (Intel Xeon).", "r²SCAN+rVV10 potentials and edges of a bulk crystal in our DFT code, 2 runs (9 to 20 atoms): 4 to 26 s each on 16 vCPUs (AMD EPYC, Intel Xeon).", "HSE06 band edges of a bulk crystal in our DFT code (20 atoms): 36 s on 60 vCPUs (AMD EPYC).", "HSE06 band edges of a bulk crystal in our DFT code (9 atoms): 9 s on 16 vCPUs (AMD EPYC).", "r²SCAN+rVV10 relaxation of a slab in our DFT code, 3 runs (80 to 242 atoms): 94 to 753 s each on 16 vCPUs (AMD EPYC, Intel Xeon).", "r²SCAN+rVV10 single point of a slab in our DFT code (242 atoms): 271 s on 60 vCPUs (Intel Xeon).", "r²SCAN+rVV10 single point of a slab in our DFT code, 2 runs (80 to 162 atoms): 137 to 187 s each on 16 vCPUs (Intel Xeon).", "r²SCAN+rVV10 relaxation of the film that starts from the table's slab in our DFT code (162 atoms): 522 s on 16 vCPUs (Intel Xeon).", "r²SCAN+rVV10 single point of the film that starts from the table's slab in our DFT code (162 atoms): 512 s on 16 vCPUs (Intel Xeon).", "HSE06 band edges of Sc₂Te₃, at listed points and over the zone, in our DFT code (20 atoms): 26 s on 16 vCPUs (AMD EPYC).", "HSE06 band edges of Sc₂Te₃ over the zone, without and with spin–orbit coupling, each started from r²SCAN, in our DFT code (20 atoms): 594 s on 16 vCPUs (Intel Xeon).", "HSE06 band edges of GeO₂, at listed points and over the zone, in our DFT code (9 atoms): 12 s on 16 vCPUs (Intel Xeon)."]}